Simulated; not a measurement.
{"material": "P6₃/mmc InSe(0001) on P-3m1 SnS₂(0001)", "family": "junctions of semiconductors and insulators", "design": {"substrate": "SnS2", "film": "InSe", "fit": 1}, "method": "One abrupt interface between two stoichiometric slabs in vacuum, at 0 K, with the film strained to the substrate. Indices are on the axes of each space group's standard setting. Each crystal was relaxed beforehand in r²SCAN+rVV10 in VASP. The learned potential PET-MAD ranked its faces and endings, and with D3 chose the arrangement, and but for magnetic metals and some other magnets set the film's thinning and inner displacements and each slab's far face, which DFT holds as they are. r²SCAN+rVV10 in our DFT code (PAW, 480 eV, dipole correction) relaxed up to 6 Å on each side of the interface, and the same atoms of each slab alone, for up to three pairs of endings. The values are those of the pair with the highest work of separation less the cost of its two cuts, which is the potential's less what the bare slabs gain in DFT. Band edges are those of the unstrained bulk crystals in HSE06, plus any spin–orbit shift from r²SCAN in VASP, lined up by the atoms' potentials in each slab's middle, and followed to the interface along any field there.", "check_against_measurements": {"summary": "The valence offsets were compared with published measurements on 103 pairs, whatever face was measured, and the conduction offsets on 40, many of them derived from measured gaps. They were 0.91 and 0.93 eV off (root mean square). Half of the valence offsets were within 0.38 eV, but 19 missed by over 1 eV, and the worst by 3.9 eV. Sorted afterwards, those with a face that is said to be made neutral by a partly filled plane, or with a warning of a field, did no better than predicting no change, and those with a gap of over 6 eV were about 1.2 eV off. The work and the dipole are unchecked. About a fifth of the library was added after this comparison: most of its magnets, ordered alloys and semimetals, every crystal of over 24 atoms, and those with Pr, Nd or a noble gas.", "properties": {"valence offset": {"bar": "missed, with a mean error in a change of 0.92 eV, against a bar of 0.35 and 1.76 for predicting no change", "least_change_taken_as_resolved": "0.95 eV"}, "conduction offset": {"bar": "missed, with a mean error in a change of 0.70 eV, against a bar of 0.35 and 1.42 for predicting no change", "least_change_taken_as_resolved": "0.95 eV"}}}, "warnings": ["Nothing tests how far the two crystals would react in time, or whether this interface could be grown. Other faces, endings or oxygen contents can give very different values."], "substrate": {"formula": "SnS2", "space_group": "P-3m1", "lattice_lengths_A": [3.664, 3.664, 5.928], "face": "(0001)", "cells_in_the_ending": 1, "outer_planes_before_relaxing": "S, Sn at 1.5 Å, S at 2.9 Å", "on_the_relaxed_bare_face": "each element's outermost atom lies at a depth of 0.0 Å for S and 1.5 Å for Sn", "hse06_gap_eV": 2.28, "r2scan_rvv10_gap_without_spin_orbit_coupling_eV": 1.69, "spin_orbit_coupling_included": true, "bare_ionisation_energy_eV": 7.31, "bare_electron_affinity_eV": 5.03}, "film": {"formula": "InSe", "space_group": "P6_3/mmc", "lattice_lengths_A": [4.026, 4.026, 16.911], "face": "(0001)", "cells_in_the_ending": 1, "outer_planes_before_relaxing": "Se, In at 1.3 Å", "on_the_relaxed_bare_face": "each element's outermost atom lies at a depth of 0.0 Å for Se and 1.2 Å for In", "note": "The lattice lengths are the unstrained crystal's, and the bare levels the strained film's.", "hse06_gap_eV": 1.12, "r2scan_rvv10_gap_without_spin_orbit_coupling_eV": 0.81, "spin_orbit_coupling_included": true, "bare_ionisation_energy_eV": 5.73, "bare_electron_affinity_eV": 4.61}, "fit": "7 cells of InSe(0001) on 9 of SnS₂(0001), with [1-540] along [11-20], in 104.6 Å² and 192 atoms; the film is strained by +3.2% and +3.2% in the plane and −2.0% along its normal", "values": {"valence_offset_eV": 1.58, "conduction_offset_eV": 0.42, "work_of_separation_J_per_m2": 0.2, "shortest_distance_across_A": 3.49, "interface_dipole_eV": 0.0, "alignment": "staggered (type II), with the lower conduction edge in SnS₂ and the higher valence edge in InSe"}, "standard_errors": {}, "definitions": {"valence_offset_eV": "The film's valence edge less the substrate's.", "conduction_offset_eV": "The film's conduction edge less the substrate's.", "work_of_separation_J_per_m2": "The energy to part the interface into two relaxed slabs, with the film still strained.", "shortest_distance_across_A": "The shortest distance between an atom of the substrate and one of the film.", "interface_dipole_eV": "How far joining raises the film's levels against the substrate's, from where a common vacuum level puts them."}, "search": ["the learned potential PET-MAD, with D3's dispersion, relaxed 32 placings, and has a work of separation of 0.24 J/m² for this one", "SnS₂ ends, before relaxing and in one cell of its face, in S, Sn at 1.5 Å, S at 2.9 Å", "InSe ends, before relaxing and in one cell of its face, in Se, In at 1.3 Å"], "other_endings": [], "bonding": "shortest distance across 3.49 Å (Se–S, the film's atom first); contacts within 1.17 times their covalent radii and 0.7 Å of both atoms' shortest: none", "structure": {"cell_A": [[10.992, 0.0, 0.0], [-5.496, 9.519, 0.0], [0.0, 0.0, 60.48]], "symbols": "S Sn S S Sn S S Sn S S Sn S S Sn S S Sn S S Sn S S Sn S S Sn S S Sn S S Sn S S Sn S S Sn S S Sn S S Sn S S Sn S S Sn S S Sn S S Sn S S Sn S S Sn S S Sn S S Sn S S Sn S S Sn S S Sn S S Sn S S Sn S S Sn S S Sn S S Sn S S Sn S S Sn S S Sn S S Sn S S Sn S Se In In Se Se In In Se Se In In Se Se In In Se Se In In Se Se In In Se Se In In Se Se In In Se Se In In Se Se In In Se Se In In Se Se In In Se Se In In Se Se In In Se Se In In Se Se In In Se Se In In Se Se In In Se Se In In Se Se In In Se Se In In Se", "substrate_atoms": 108, "positions_from_the_learned_potential_A": [[1.83, 1.06, 7.36], [0.0, 0.0, 8.83], [-0.0, 2.12, 10.29], [1.83, 1.06, 13.29], [0.0, 0.0, 14.75], [0.0, 2.12, 16.21], [1.83, 1.06, 19.22], [0.0, 0.0, 20.68], [0.0, 2.12, 22.14], [1.86, 1.05, 25.11], [-5.49, 9.52, 26.53], [0.03, 2.09, 28.02], [0.0, 4.23, 7.36], [-1.83, 3.18, 8.83], [-1.83, 5.29, 10.29], [0.0, 4.23, 13.29], [9.16, 3.17, 14.75], [-1.83, 5.29, 16.21], [0.0, 4.23, 19.22], [9.16, 3.17, 20.68], [-1.83, 5.29, 22.14], [0.01, 4.24, 25.14], [-1.82, 3.18, 26.58], [-1.82, 5.28, 28.08], [-1.83, 7.41, 7.36], [-3.66, 6.35, 8.83], [-3.66, 8.46, 10.29], [-1.83, 7.4, 13.29], [-3.66, 6.35, 14.75], [-3.66, 8.46, 16.21], [-1.83, 7.4, 19.22], [-3.66, 6.35, 20.68], [-3.66, 8.46, 22.14], [-1.82, 7.4, 25.15], [7.33, 6.34, 26.59], [-3.69, 8.45, 28.04], [5.5, 1.06, 7.36], [3.67, 0.0, 8.83], [3.66, 2.12, 10.29], [5.5, 1.06, 13.29], [3.66, 0.0, 14.75], [3.66, 2.12, 16.21], [5.5, 1.06, 19.22], [3.66, 0.0, 20.68], [3.66, 2.12, 22.14], [5.5, 1.06, 25.14], [-1.82, 9.51, 26.6], [3.68, 2.09, 28.07], [3.67, 4.23, 7.36], [1.83, 3.18, 8.83], [1.83, 5.29, 10.29], [3.66, 4.23, 13.29], [1.83, 3.17, 14.75], [1.83, 5.29, 16.21], [3.66, 4.23, 19.22], [1.83, 3.17, 20.68], [1.83, 5.29, 22.14], [3.68, 4.23, 25.14], [1.85, 3.17, 26.59], [1.85, 5.28, 28.08], [1.83, 7.41, 7.36], [0.0, 6.35, 8.83], [-0.0, 8.46, 10.29], [1.83, 7.4, 13.29], [0.0, 6.35, 14.75], [0.0, 8.46, 16.21], [1.83, 7.4, 19.22], [0.0, 6.35, 20.68], [0.0, 8.46, 22.14], [1.83, 7.4, 25.14], [0.01, 6.35, 26.63], [0.0, 8.47, 28.09], [9.16, 1.06, 7.36], [7.33, 0.0, 8.83], [7.33, 2.12, 10.29], [9.16, 1.06, 13.29], [7.33, 0.0, 14.75], [7.33, 2.12, 16.21], [9.16, 1.06, 19.22], [7.33, 0.0, 20.68], [7.33, 2.12, 22.14], [9.16, 1.07, 25.11], [7.33, 0.01, 26.59], [7.35, 2.13, 28.07], [7.33, 4.23, 7.36], [5.5, 3.18, 8.83], [5.5, 5.29, 10.29], [7.33, 4.23, 13.29], [5.5, 3.17, 14.75], [5.5, 5.29, 16.21], [7.33, 4.23, 19.22], [5.5, 3.17, 20.68], [5.5, 5.29, 22.14], [7.33, 4.23, 25.14], [5.51, 3.17, 26.61], [5.48, 5.29, 28.07], [5.5, 7.41, 7.36], [3.67, 6.35, 8.83], [3.66, 8.46, 10.29], [5.5, 7.4, 13.29], [3.66, 6.35, 14.75], [3.66, 8.46, 16.21], [5.5, 7.4, 19.22], [3.66, 6.35, 20.68], [3.66, 8.46, 22.14], [5.49, 7.38, 25.11], [3.66, 6.35, 26.59], [3.67, 8.49, 28.03], [7.18, 5.03, 53.12], [6.39, 7.29, 51.92], [6.39, 7.3, 49.13], [7.17, 5.04, 47.93], [6.39, 7.3, 44.84], [7.18, 5.03, 43.64], [7.17, 5.04, 40.84], [6.39, 7.3, 39.65], [7.18, 5.03, 36.56], [6.39, 7.3, 35.36], [6.41, 7.3, 32.56], [7.18, 5.04, 31.36], [4.04, 7.75, 53.12], [8.75, 0.49, 51.92], [8.74, 0.51, 49.13], [4.03, 7.76, 47.93], [8.75, 0.5, 44.84], [4.04, 7.75, 43.64], [4.03, 7.76, 40.84], [8.74, 0.5, 39.65], [4.04, 7.75, 36.56], [8.74, 0.5, 35.36], [8.74, 0.49, 32.56], [4.05, 7.74, 31.4], [3.25, 3.67, 53.12], [2.47, 5.93, 51.92], [2.46, 5.95, 49.13], [3.25, 3.68, 47.93], [2.47, 5.94, 44.84], [3.25, 3.67, 43.64], [3.25, 3.68, 40.84], [2.46, 5.94, 39.65], [3.25, 3.67, 36.56], [2.46, 5.94, 35.36], [2.46, 5.93, 32.56], [3.25, 3.69, 31.35], [6.39, 0.95, 53.12], [5.61, 3.21, 51.92], [5.6, 3.23, 49.13], [6.39, 0.96, 47.93], [5.61, 3.22, 44.84], [6.39, 0.95, 43.64], [6.39, 0.96, 40.84], [5.6, 3.22, 39.65], [6.39, 0.95, 36.56], [5.61, 3.22, 35.35], [5.61, 3.22, 32.54], [6.39, 0.95, 31.36], [0.11, 6.39, 53.12], [-0.67, 8.65, 51.92], [-0.68, 8.66, 49.13], [0.11, 6.4, 47.93], [-0.67, 8.66, 44.84], [0.11, 6.39, 43.64], [0.11, 6.4, 40.84], [-0.68, 8.66, 39.65], [0.11, 6.39, 36.56], [-0.67, 8.66, 35.36], [-0.66, 8.66, 32.56], [0.11, 6.4, 31.36], [-0.67, 2.31, 53.12], [-1.46, 4.57, 51.92], [-1.46, 4.59, 49.13], [-0.68, 2.32, 47.93], [-1.46, 4.58, 44.84], [-0.67, 2.31, 43.64], [-0.68, 2.32, 40.84], [-1.46, 4.58, 39.65], [-0.68, 2.31, 36.56], [-1.46, 4.58, 35.36], [-1.47, 4.6, 32.56], [-0.7, 2.32, 31.4], [-3.03, 9.11, 53.12], [1.68, 1.85, 51.92], [1.68, 1.87, 49.13], [-3.03, 9.12, 47.93], [1.68, 1.86, 44.84], [-3.03, 9.11, 43.64], [-3.03, 9.12, 40.84], [1.68, 1.86, 39.65], [-3.03, 9.11, 36.56], [1.68, 1.86, 35.36], [1.68, 1.88, 32.56], [-3.02, 9.13, 31.4]], "relaxed_positions_A": [[1.83, 1.06, 7.36], [0.0, 0.0, 8.83], [-0.0, 2.12, 10.29], [1.83, 1.06, 13.29], [0.0, 0.0, 14.75], [0.0, 2.12, 16.21], [1.83, 1.06, 19.22], [0.0, 0.0, 20.68], [0.0, 2.12, 22.14], [1.86, 1.05, 25.11], [-5.49, 9.52, 26.53], [0.03, 2.09, 28.02], [0.0, 4.23, 7.36], [-1.83, 3.18, 8.83], [-1.83, 5.29, 10.29], [0.0, 4.23, 13.29], [9.16, 3.17, 14.75], [-1.83, 5.29, 16.21], [0.0, 4.23, 19.22], [9.16, 3.17, 20.68], [-1.83, 5.29, 22.14], [0.01, 4.24, 25.14], [-1.82, 3.18, 26.59], [-1.83, 5.28, 28.08], [-1.83, 7.41, 7.36], [-3.66, 6.35, 8.83], [-3.66, 8.46, 10.29], [-1.83, 7.4, 13.29], [-3.66, 6.35, 14.75], [-3.66, 8.46, 16.21], [-1.83, 7.4, 19.22], [-3.66, 6.35, 20.68], [-3.66, 8.46, 22.14], [-1.82, 7.4, 25.15], [7.33, 6.34, 26.6], [-3.69, 8.45, 28.03], [5.5, 1.06, 7.36], [3.67, 0.0, 8.83], [3.66, 2.12, 10.29], [5.5, 1.06, 13.29], [3.66, 0.0, 14.75], [3.66, 2.12, 16.21], [5.5, 1.06, 19.22], [3.66, 0.0, 20.68], [3.66, 2.12, 22.14], [5.51, 1.06, 25.14], [-1.83, 9.51, 26.6], [3.67, 2.09, 28.07], [3.67, 4.23, 7.36], [1.83, 3.18, 8.83], [1.83, 5.29, 10.29], [3.66, 4.23, 13.29], [1.83, 3.17, 14.75], [1.83, 5.29, 16.21], [3.66, 4.23, 19.22], [1.83, 3.17, 20.68], [1.83, 5.29, 22.14], [3.67, 4.22, 25.14], [1.84, 3.17, 26.59], [1.84, 5.28, 28.08], [1.83, 7.41, 7.36], [0.0, 6.35, 8.83], [-0.0, 8.46, 10.29], [1.83, 7.4, 13.29], [0.0, 6.35, 14.75], [0.0, 8.46, 16.21], [1.83, 7.4, 19.22], [0.0, 6.35, 20.68], [0.0, 8.46, 22.14], [1.83, 7.4, 25.14], [0.01, 6.35, 26.63], [0.01, 8.47, 28.08], [9.16, 1.06, 7.36], [7.33, 0.0, 8.83], [7.33, 2.12, 10.29], [9.16, 1.06, 13.29], [7.33, 0.0, 14.75], [7.33, 2.12, 16.21], [9.16, 1.06, 19.22], [7.33, 0.0, 20.68], [7.33, 2.12, 22.14], [9.15, 1.07, 25.11], [7.33, 0.01, 26.59], [7.35, 2.13, 28.06], [7.33, 4.23, 7.36], [5.5, 3.18, 8.83], [5.5, 5.29, 10.29], [7.33, 4.23, 13.29], [5.5, 3.17, 14.75], [5.5, 5.29, 16.21], [7.33, 4.23, 19.22], [5.5, 3.17, 20.68], [5.5, 5.29, 22.14], [7.33, 4.24, 25.14], [5.5, 3.17, 26.61], [5.48, 5.3, 28.07], [5.5, 7.41, 7.36], [3.67, 6.35, 8.83], [3.66, 8.46, 10.29], [5.5, 7.4, 13.29], [3.66, 6.35, 14.75], [3.66, 8.46, 16.21], [5.5, 7.4, 19.22], [3.66, 6.35, 20.68], [3.66, 8.46, 22.14], [5.49, 7.38, 25.11], [3.66, 6.35, 26.6], [3.67, 8.49, 28.03], [7.18, 5.03, 53.13], [6.39, 7.3, 51.93], [6.39, 7.31, 49.14], [7.18, 5.04, 47.94], [6.39, 7.3, 44.85], [7.18, 5.03, 43.65], [7.18, 5.04, 40.85], [6.39, 7.31, 39.66], [7.18, 5.03, 36.57], [6.4, 7.3, 35.38], [6.41, 7.3, 32.59], [7.18, 5.03, 31.38], [4.04, 7.75, 53.13], [8.75, 0.5, 51.93], [8.75, 0.51, 49.14], [4.03, 7.76, 47.94], [8.75, 0.5, 44.85], [4.04, 7.75, 43.65], [4.04, 7.76, 40.85], [8.75, 0.51, 39.66], [4.04, 7.75, 36.57], [8.75, 0.5, 35.38], [8.73, 0.49, 32.59], [4.05, 7.74, 31.42], [3.25, 3.67, 53.13], [2.47, 5.94, 51.93], [2.47, 5.95, 49.14], [3.25, 3.68, 47.94], [2.47, 5.94, 44.85], [3.25, 3.67, 43.65], [3.25, 3.68, 40.85], [2.46, 5.95, 39.66], [3.25, 3.67, 36.57], [2.46, 5.94, 35.38], [2.46, 5.93, 32.59], [3.25, 3.68, 31.38], [6.39, 0.95, 53.13], [5.61, 3.22, 51.93], [5.61, 3.23, 49.14], [6.39, 0.96, 47.94], [5.61, 3.22, 44.85], [6.39, 0.96, 43.65], [6.39, 0.96, 40.85], [5.61, 3.23, 39.66], [6.39, 0.95, 36.57], [5.61, 3.22, 35.37], [5.61, 3.22, 32.57], [6.39, 0.94, 31.38], [0.11, 6.39, 53.13], [-0.67, 8.66, 51.93], [-0.68, 8.67, 49.14], [0.11, 6.4, 47.94], [-0.67, 8.66, 44.85], [0.11, 6.39, 43.65], [0.11, 6.4, 40.85], [-0.68, 8.67, 39.66], [0.11, 6.39, 36.57], [-0.67, 8.66, 35.38], [-0.66, 8.66, 32.59], [0.11, 6.39, 31.38], [-0.67, 2.31, 53.13], [-1.46, 4.58, 51.93], [-1.46, 4.59, 49.14], [-0.68, 2.32, 47.94], [-1.46, 4.58, 44.85], [-0.67, 2.32, 43.65], [-0.68, 2.32, 40.85], [-1.46, 4.59, 39.66], [-0.67, 2.31, 36.57], [-1.46, 4.58, 35.38], [-1.46, 4.6, 32.59], [-0.69, 2.32, 31.43], [-3.03, 9.11, 53.13], [1.68, 1.86, 51.93], [1.68, 1.87, 49.14], [-3.03, 9.12, 47.94], [1.68, 1.86, 44.85], [-3.03, 9.11, 43.65], [-3.03, 9.12, 40.85], [1.68, 1.87, 39.66], [-3.03, 9.11, 36.57], [1.68, 1.86, 35.38], [1.68, 1.88, 32.59], [-3.02, 9.13, 31.42]], "largest_force_eV_per_A": 0.015}, "run_times": ["structure search with the learned potential PET-MAD and D3 (192 atoms): 360 s on 16 vCPUs (AMD EPYC).", "r²SCAN+rVV10 potentials and edges of a bulk crystal in our DFT code, 2 runs (3 to 8 atoms): 4 to 8 s each on 16 vCPUs (AMD EPYC, Intel Xeon).", "HSE06 band edges of a bulk crystal in our DFT code, 2 runs (3 to 8 atoms): 7 to 14 s each on 16 vCPUs (Intel Xeon).", "r²SCAN+rVV10 relaxation of a slab in our DFT code, 3 runs (84 to 192 atoms): 50 to 418 s each on 16 vCPUs (AMD EPYC, Intel Xeon).", "r²SCAN+rVV10 single point of a slab in our DFT code, 3 runs (84 to 192 atoms): 27 to 189 s each on 16 vCPUs (AMD EPYC, Intel Xeon)."]}